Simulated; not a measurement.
{"reaction": "WOF4 + CH3SH → WO(CH3S)F3 + HF", "what": "Protolysis in the gas: the CH3S of CH3SH takes the place of F on W, and that leaves with its H.", "about": "One reaction of two uncharged molecules in the gas. The first is a precursor for atomic layer or chemical vapour deposition, a fragment of one or the product of its earlier exchanges, and the other a co-reactant, etchant, by-product or radical that it may meet. Such reactions run where doses overlap, and are only analogues of those on a surface. The reaction was listed by rule, so the same pair may react faster in another way, and its molecules may never have been made. Each is taken as a monomer, though some, such as BH3 and many of Al's, dimerise. Formulas show which atoms are joined, and no multiple bonds.", "method": {"program": "PySCF 2.15.1, in Gaussian basis sets with density fitting. Elements beyond Kr have scalar-relativistic core potentials, and lighter ones no relativity.", "search": "The learned potential OrbMol-v2 searched each molecule's shapes, conformers and spins. It sought the path from random guesses with the bonds half made, and by drawing the free molecules together, and followed each saddle down on both sides. Isomers of one complex are taken to interconvert freely.", "structures": "The lowest few forms of each molecule and the lowest path's saddles were relaxed in ωB97X-D3(BJ), in def2-TZVP with def2-SVP on C and H. So were that path's intermediates, and the reactants' complex and the deepest one where the potential binds them by over 34 kJ/mol, in one whole spin. That functional also gave the harmonic vibrations (by finite differences), the dipoles, the Mayer bond orders and the Hirshfeld charges, whose free atoms are spherical, spin-restricted Hartree–Fock ones.", "energies": "Single points on those structures in def2-TZVPD, with no counterpoise correction. ωB97M-V is the main method, and each molecule has the spin that is lowest in it. Open shells are unrestricted, and so is a singlet saddle, pair's complex or molecule with a partly filled d shell, where ωB97X-D3(BJ) finds that lower. Those states were tested for stability only in that functional, from which the others start. The d⁰ molecules of Cr, Ru and Os were tested too, unless a doubt says otherwise, but are taken as open shells only where all four functionals prefer that by 8 kJ/mol or more, since exact exchange favours it. Other singlet molecules are restricted and untested. r²SCAN has no exact exchange, and usually puts barriers too low. Spin–orbit coupling is left out, but for the levels of free O, OH and halogen atoms, which are from separate first-order PBE0 runs in our DFT code.", "CCSD(T)": "On restricted Hartree–Fock orbitals with a frozen core, in def2-TZVPP, plus MP2's change on going to def2-QZVPP. It isn't extrapolated to a complete basis. Transition metals' outer s and p shells, and the d shells of Ga to Br and In to I, are correlated in these valence bases with no counterpoise correction, which overbinds their saddles and complexes (by up to 26 kJ/mol, or 39%, in a few tests in MP2).", "thermal_terms": "Ideal gases at 1 bar, of rigid rotors with unscaled harmonic vibrations, each in one conformer. The entropy of modes under about 100 cm⁻¹ is damped by Grimme's formula. All the methods share these terms.", "rates": "Transition-state theory from the free reactants over each saddle, with Eckart's tunnelling. That is in series with their meeting, as hard spheres 5 Å across, and with the products' parting, by detailed balance with such a meeting (or for a single product, with its falling apart at kT/h). They're forward rates, in the limit of high pressure, with any complex in a steady state. An error of 10 kJ/mol changes one eightfold at 300 °C. The shared entropies' error can be tenfold too, and isn't in the spread."}, "known_errors": ["Against measurements on small molecules, ωB97M-V missed three of our five marks. Its reaction enthalpies are off by 7 kJ/mol on average (8%) in 27 cases with no transition metal, which passed, and by 20 (24%) in 14 with one, which missed. Its 16 rates of abstraction are off threefold on average, which passed. Its 12 other rates are off twentyfold, and their changes between like cases by 106%, which missed. The worst are its only two of transition metals: Ti(NMe2)4 with NH3 is ten million times too slow, for no known reason, and Fe(CO)4 with H2, which changes spin, 20,000 times too fast. Its 20 activation energies are off by 7 kJ/mol (42%), which missed. In that order CCSD(T), which lacks that Ti case, is off by 6%, 16%, elevenfold, eightfold and 21%. Four more cases have no calculated rate. Nearly all the rates are of silanes and germanes, and none is of Mo, W, Ru, Rh or Ir, nor of an exchange between centres, a silylation, an addition to an oxo or a transfer of O.", "In 47 random cases with a rate, most of them small, a separate search from other random starts gave one over ten times higher in 1 (2%), by 300,000 times, and over ten times lower in 2.", "DFT refines only the potential's lowest saddle for a stage, unless that fails. "], "molecules": {"WOF4": {"spin": "singlet", "reacting_bonds": ["W–F 1.85 Å, order 1.02"], "charges_e": ["W +1.01"], "dipole_D": 0.39, "symmetry_number": 4}, "CH3SH": {"spin": "singlet", "reacting_bonds": ["H–S 1.34 Å, order 0.98"], "dipole_D": 1.59, "symmetry_number": 1}, "WO(CH3S)F3": {"spin": "singlet", "reacting_bonds": ["W–S 2.33 Å, order 1.20"], "charges_e": ["W +0.86"], "dipole_D": 2.57, "symmetry_number": 1}, "HF": {"spin": "singlet", "reacting_bonds": ["H–F 0.93 Å, order 0.97"], "dipole_D": 1.9, "symmetry_number": 1}}, "reaction_enthalpy_at_298_K_kJ_mol": {"ωB97M-V": 55.4, "PW6B95-D3(BJ)": 46.0, "PBE0-D3(BJ)": 43.0, "r²SCAN-D4": 53.7, "CCSD(T)": 46.8, "range": "12.4 kJ/mol, 25% of their mean size", "signs": "agree"}, "of_which_zero_point_kJ_mol": 0.3, "reaction_entropy_at_298_K_J_mol_K": -9.4, "ωB97M-V_reaction_free_energy_at_1_bar_kJ_mol": {"100 °C": 59.2, "200 °C": 60.3, "300 °C": 61.3, "400 °C": 62.3}, "paths": [{"whole_spin": "singlet", "tries": 192, "path": "The lowest found. A lower one may exist.", "stages": [{"saddle_between": "the reactants' complex and the products' complex, by descents in DFT", "imaginary_mode_cm-1": "841i", "enthalpy_over_the_free_reactants_at_298_K_kJ_mol": {"ωB97M-V": 39.6, "PW6B95-D3(BJ)": 37.6, "PBE0-D3(BJ)": 29.4, "r²SCAN-D4": 27.0, "CCSD(T)": 38.0, "range": "12.6 kJ/mol, 37% of their mean size", "signs": "agree"}, "of_which_zero_point_kJ_mol": -2.0, "entropy_at_298_K_J_mol_K": -162.1, "parting": ["W–F 2.18 Å, order 0.42", "H–S 1.56 Å, order 0.58"], "forming": ["W–S 2.51 Å, order 0.74", "H–F 1.24 Å, order 0.35"], "charge_on_the_first_reactants_atoms_e": -0.19, "structure_Å": "W 0.00 0.00 0.00; F 1.55 0.84 0.57; F -1.08 1.43 0.44; F -0.09 -0.54 2.11; F -1.40 -1.21 -0.08; O 0.28 0.15 -1.64; C 2.97 -1.67 0.67; H 3.37 -1.35 -0.30; H 3.07 -0.86 1.40; H 3.51 -2.56 1.02; S 1.23 -2.14 0.46; H 0.58 -1.51 1.73"}], "lowest_complexes_found": [{"what": "the reactants' complex", "enthalpy_over_the_free_reactants_at_298_K_kJ_mol": {"ωB97M-V": -63.8, "PW6B95-D3(BJ)": -63.7, "PBE0-D3(BJ)": -63.1, "r²SCAN-D4": -64.4, "range": "1.3 kJ/mol, 2% of their mean size", "signs": "agree"}, "entropy_at_298_K_J_mol_K": -149.6, "parting": ["W–F 1.86 Å, order 0.98", "H–S 1.34 Å, order 0.95"], "forming": ["W–S 2.81 Å, order 0.35", "H–F 2.83 Å, order 0.00"], "charge_on_the_first_reactants_atoms_e": -0.23}]}], "rates": {"°C": [100, 200, 300, 400], "log10_rate_constant_cm3_per_molecule_and_s": {"ωB97M-V": [-20.5, -19.1, -18.2, -17.5], "PW6B95-D3(BJ)": [-20.2, -18.9, -18.0, -17.4], "PBE0-D3(BJ)": [-19.0, -18.0, -17.3, -16.7], "r²SCAN-D4": [-18.7, -17.7, -17.1, -16.5], "CCSD(T)": [-20.2, -18.9, -18.0, -17.4], "range": [1.8, 1.4, 1.1, 1.0]}, "ωB97M-V_log10_chance_per_collision": [-11.0, -9.7, -8.8, -8.2], "ωB97M-V_limited_at_300_°C_by": "a saddle", "ωB97M-V_tunnelling_factor_at_the_highest_saddle": [1.0, 1.0, 1.0, 1.0]}, "run_times": ["search over shapes, conformers and spins, with the learned potential OrbMol-v2, 4 runs (2 to 10 atoms): 12 to 30 s each on 4 vCPUs (AMD EPYC, Intel Xeon).", "ωB97X-D3(BJ) relaxations and vibrations, and single points in four functionals, in PySCF, 2 runs (6 to 10 atoms): 185 to 784 s each on 8 vCPUs (AMD EPYC, Intel Xeon).", "ωB97X-D3(BJ) relaxations and vibrations, and single points in four functionals, in PySCF, 2 runs (2 to 6 atoms): 10 to 39 s each on 4 vCPUs (AMD EPYC).", "search for a reaction's path, with the learned potential OrbMol-v2, 2 runs (12 atoms): 273 to 442 s each on 16 vCPUs (AMD EPYC).", "ωB97X-D3(BJ) saddle search and vibrations, and single points in four functionals, in PySCF (12 atoms): 2,474 s on 8 vCPUs (AMD EPYC).", "ωB97X-D3(BJ) relaxation of a complex, its vibrations, and single points in four functionals, in PySCF (12 atoms): 1,737 s on 8 vCPUs (AMD EPYC).", "CCSD(T) in a triple-zeta basis, and MP2 in that and a quadruple-zeta one, in PySCF, 2 runs (10 to 12 atoms): 1,547 to 4,522 s each on 16 vCPUs (AMD EPYC).", "CCSD(T) in a triple-zeta basis, and MP2 in that and a quadruple-zeta one, in PySCF (6 atoms): 486 s on 8 vCPUs (AMD EPYC).", "CCSD(T) in a triple-zeta basis, and MP2 in that and a quadruple-zeta one, in PySCF, 2 runs (2 to 6 atoms): 4 to 28 s each on 4 vCPUs (AMD EPYC)."]}